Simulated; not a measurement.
{"property": "segregation of a dopant, solute or vacancy to a planar fault", "host": "SiC", "host_structure": "zinc-blende", "fault": "intrinsic stacking fault on (1 1 1)", "guest": "In on a site of Si, at a charge of −1", "series": ["Guests on sites of Si at the intrinsic stacking fault on (1 1 1) in zinc-blende SiC"], "definition": "A segregation energy is that of the cell with the guest at a site, less that with it at the reference, 12.9 Å from the fault's middle. A negative one means that the fault binds the guest. The cell has a uniform background of opposite charge, and no free carriers. The record is for this charge alone, which needn't be the stable one. The fault is polar: in r²SCAN an electron's potential energy steps by +0.244 eV across it, as the height rises towards the cation face. So a negative guest lies 0.244 eV higher anywhere above the fault, until free carriers screen the step. Its energies are shifted to count from the crystal on the other side, with the repeated cell's own field taken out. Every method takes r²SCAN's step, so they agree more than they otherwise would. ", "method": "r²SCAN in VASP 6.6.1, with plane waves and PAW, in a fixed periodic cell of 264 sites, in which the faults lie 28 Å apart and the guest 10.7 Å from its images. The learned potential PET-MAD, which knows no charge, relaxed 24 starts, with the guest or its neighbours pushed off each site. r²SCAN relaxed every atom, from each ideal site, shaken and without symmetry. It took the PAW files C, Si and In_d, and our own optimiser moved the atoms. Any Bader charges are critic2's, on VASP's grid, and any moments are within the PAW spheres. The plane waves had a cutoff of 500 eV, with Gaussian smearing of 0.01 eV, and energies are taken to zero width. The k-mesh was 2×2×1, shifted off Γ. Each final structure was run with and without spin, unless it had closed shells and a gap of over 0.4 eV, and the lower state kept. HSE06 and PBEsol repeated the main sites as single points on r²SCAN's structures, at 500 and 500 eV. The structures were scaled by 1.001 for PBEsol, which brings the pure host to that functional's own volume. HSE06 began from r²SCAN's spin, at the one k-point (¼, ¼, ¼) and with a coarser grid for the orbitals, and its energies add r²SCAN's change from those to its own mesh and grid. There is no spin–orbit coupling, and no vibration or temperature. Neighbours are listed out to 2.30 Å, or to 1.22 times the nearest one's distance if that is more. The clean fault's and the perfect crystal's values are from smaller cells, with their own meshes and cutoffs. VASP's warning BRMIX is harmless where it comes from starting a charged cell with neutral atoms' densities.", "known_errors": "No segregation energy has been checked against a measurement. Wider or longer cells moved ten guests' energies by 0.003 eV (3%) on average, and at most by 0.019. A search with about three times the starts, and harder shakes, changed one of 32 cases drawn at random by over 0.01 eV: an interstitial H, by 0.08. None of those guests had a lone pair. Any checks and tests that are quoted were made in another program, our DFT code, on like cells. On 33 cases in semiconductors, the two programs' segregation energies differed on average by 0.005 eV (2%) in r²SCAN and 0.004 (2%) in HSE06, and at most by 0.04 of 1.5 eV.", "segregation_energy_on_the_site_nearest_the_fault's_middle_eV": {"r2SCAN": 0.034, "HSE06": 0.038, "PBEsol": 0.057}, "agreement": "The methods agree on the sign. They span 0.023, or 53% of their mean size.", "lowest_site_near_the_fault": {"height_ang": -2.21, "segregation_energy_eV": {"r2SCAN": -0.043, "HSE06": -0.048, "PBEsol": -0.038}}, "sites": [{"height_ang": 0.32, "segregation_energy_eV": {"r2SCAN": 0.034, "HSE06": 0.038, "PBEsol": 0.057}, "r2SCAN": {"without_the_guest": {"stacking": "hexagonal", "neighbours_ang": "3 C at 1.886, 1 C at 1.891"}, "neighbours_ang": "1 C at 2.125, 3 C at 2.131", "move_off_the_site_ang": 0.01, "bader_charge_e": 1.2, "gap_on_a_mesh_that_misses_the_band_edges_eV": 1.66}}, {"height_ang": -2.21, "segregation_energy_eV": {"r2SCAN": -0.043, "HSE06": -0.048, "PBEsol": -0.038}, "r2SCAN": {"without_the_guest": {"stacking": "hexagonal", "neighbours_ang": "4 C at 1.888"}, "neighbours_ang": "3 C at 2.123, 1 C at 2.130", "move_off_the_site_ang": 0.0, "bader_charge_e": 1.2, "gap_on_a_mesh_that_misses_the_band_edges_eV": 1.75}}, {"height_ang": 2.83, "segregation_energy_eV": {"r2SCAN": 0.202}, "r2SCAN": {"without_the_guest": {"stacking": "cubic", "neighbours_ang": "4 C at 1.885"}, "neighbours_ang": "1 C at 2.124, 3 C at 2.129", "move_off_the_site_ang": 0.01, "bader_charge_e": 1.2, "gap_on_a_mesh_that_misses_the_band_edges_eV": 1.59}}, {"height_ang": -4.73, "segregation_energy_eV": {"r2SCAN": -0.011}, "r2SCAN": {"without_the_guest": {"stacking": "cubic", "neighbours_ang": "4 C at 1.885"}, "neighbours_ang": "3 C at 2.121, 1 C at 2.129", "move_off_the_site_ang": 0.0, "bader_charge_e": 1.2, "gap_on_a_mesh_that_misses_the_band_edges_eV": 1.8}}, {"height_ang": -12.27, "segregation_energy_eV": {"r2SCAN": -0.001}, "r2SCAN": {"without_the_guest": {"stacking": "cubic", "neighbours_ang": "4 C at 1.885"}, "neighbours_ang": "3 C at 2.122, 1 C at 2.129", "move_off_the_site_ang": 0.0, "bader_charge_e": 1.2, "gap_on_a_mesh_that_misses_the_band_edges_eV": 1.88}}, {"height_ang": 12.89, "role": "the reference", "stands_at_eV": 0.244, "r2SCAN": {"without_the_guest": {"stacking": "cubic", "neighbours_ang": "4 C at 1.885"}, "neighbours_ang": "3 C at 2.122, 1 C at 2.130", "move_off_the_site_ang": 0.0, "bader_charge_e": 1.2, "gap_on_a_mesh_that_misses_the_band_edges_eV": 1.81}}], "clean_fault_r2SCAN": {"energy_mJ_per_m2": 17.3, "expansion_along_the_normal_ang": 0.017, "volume_for_each_site_ang3": 10.32}, "perfect_crystal_r2SCAN": {"space_group": "F-43m (216)", "unstrained_cell_to_which_the_indices_refer": {"a_ang": 4.354, "b_ang": 4.354, "c_ang": 4.354, "alpha": 90.0, "beta": 90.0, "gamma": 90.0}, "bulk_modulus_at_fixed_shape_and_sites_GPa": 228, "unstrained_gap_on_its_own_denser_mesh_eV": 1.73}, "structures_r2SCAN": {"about": "The atoms are those nearest the guest, in Å from it, with z along the fault's normal.", "cell_ang": [[9.236, -5.333, 0.0], [0.0, 10.665, 0.0], [0.0, 0.0, 27.668]], "at_a_height_of_0.32_ang": ["In 0.000 0.000 0.000", "C 0.000 0.000 2.125", "C -1.734 -1.001 -0.730", "C 0.000 2.002 -0.730", "C 1.734 -1.001 -0.730", "Si 0.000 1.782 2.548", "Si -1.535 2.704 -0.031", "Si -1.543 -0.891 2.548", "Si 1.535 2.704 -0.031", "Si 3.110 -0.023 -0.031", "Si 1.544 -0.891 2.548", "Si -1.575 -2.682 -0.031", "Si 1.575 -2.681 -0.031", "Si -3.109 -0.023 -0.031", "Si -1.570 -0.907 -2.553", "Si 0.000 1.813 -2.553", "Si 1.570 -0.906 -2.553", "C 0.000 0.000 -3.156"], "at_the_reference": ["In 0.000 0.000 0.000", "C 1.730 1.000 -0.714", "C 0.000 -1.998 -0.714", "C -1.731 1.000 -0.713", "C 0.000 0.001 2.130", "Si 1.572 2.684 -0.019", "Si 3.110 0.021 -0.019", "Si -1.538 -2.703 -0.018", "Si 1.537 -2.703 -0.019", "Si -3.110 0.021 -0.019", "Si -1.573 2.684 -0.019", "Si -1.543 -0.890 2.552", "Si 1.542 -0.890 2.552", "Si -0.001 1.781 2.552", "Si 1.571 0.908 -2.535", "Si 0.000 -1.814 -2.535", "Si -1.572 0.908 -2.535"]}, "run_times": ["r²SCAN relaxation of the perfect crystal, in VASP (2 atoms): 102 s on 16 vCPUs (AMD EPYC).", "r²SCAN relaxation of a fault, with single points of it and of the perfect crystal, in VASP, 2 runs (22 to 40 atoms): 481 to 1,114 s each on 32 vCPUs (AMD EPYC).", "a search of a guest's sites and forms on the learned potential PET-MAD (264 atoms): 160 s on 16 vCPUs (Intel Xeon).", "r²SCAN runs of the wide cell without a guest, in VASP, 2 runs (264 atoms): 740 to 3,918 s each on 32 vCPUs (AMD EPYC, Intel Xeon).", "r²SCAN relaxation and single point of a guest at one site, in VASP, 6 runs (264 atoms): 3,798 to 5,997 s each on 32 vCPUs (AMD EPYC, Intel Xeon).", "HSE06 single points on r²SCAN's structures, in VASP, 3 runs (264 atoms): 1,899 to 2,564 s each on 32 vCPUs (AMD EPYC).", "PBEsol search for the perfect crystal's volume, in VASP (2 atoms): 15 s on 16 vCPUs (AMD EPYC).", "PBEsol single points on r²SCAN's structures, in VASP, 3 runs (264 atoms): 398 to 478 s each on 32 vCPUs (AMD EPYC)."]}